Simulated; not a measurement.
{"series": "On bare bixbyite In₂O₃(111), one In atom takes 3 Cl and then one THF after another", "what_changes": "their number", "about": "These values are gathered from the members' own records, and the series may have further members that aren't given here. A pair of members is compared in the methods that have both. The methods disagree on it if two put it in opposite orders, each by more than any stated margin, and it's otherwise too close to tell if one is within that margin. Signs are counted likewise. A percentage is null where the mean size is within the margin. Agreement between methods doesn't show that they're right.", "quantities": [{"quantity": "the energy of the whole removal from this site, in eV", "methods_and_checks": ["A model of a step in thermal atomic layer etching. Materials and reagents are varied systematically, so this pair needn't be a known or workable etch. Each value is the energy of its equation's right side less the left, so a large positive one is a very unfavourable step. What isn't in square brackets is a gas. Each gas is the one written molecule, though some would condense or form dimers, as those of Al and Ga do strongly. Plane-wave PAW DFT, with no zero-point terms. Learned potentials proposed the structures, r²SCAN+rVV10 converged them, and any other method is a single point on those. RPBE has no dispersion term, so can put a state that dispersion binds, as it does a large adsorbed molecule, far too high. This sort of step hasn't been checked against measurements on surfaces. With two or more ligands on the atom, one search alone can miss a far lower form. "], "members": [{"member": "1", "note": "[surface] + 3 HCl + THF → [vacancy, 3 H] + InCl₃(THF).", "r²SCAN+rVV10": -2.5, "HSE06-D3(BJ)": -2.54, "rev-vdW-DF2": -2.28, "RPBE": -2.12, "ωB97M-V": -2.52}, {"member": "2", "note": "[surface] + 3 HCl + 2 THF → [vacancy, 3 H] + InCl₃(THF)₂. Its own record lists a doubt.", "r²SCAN+rVV10": -3.32, "HSE06-D3(BJ)": -3.26, "rev-vdW-DF2": -2.95, "RPBE": -2.4, "ωB97M-V": -3.33}], "agreement": {"margin": 0.03, "all methods but RPBE": {"on_each_member's_sign": {"agree": 2, "disagree": 0}, "on_each_pair's_order": {"agree": 1, "disagree": 0}}, "all methods": {"on_each_member's_sign": {"agree": 2, "disagree": 0}, "on_each_pair's_order": {"agree": 1, "disagree": 0}}, "HSE06-D3(BJ) against r²SCAN+rVV10": {"on_each_member's_sign": {"agree": 2, "disagree": 0}, "on_each_pair's_order": {"agree": 1, "disagree": 0}, "mean_difference": 0.01, "mean_absolute_difference_as_percent_of_the_mean_size": 1.7, "mean_absolute_difference_in_changes_between_members_as_percent_of_their_mean_size": 12.2}, "rev-vdW-DF2 against r²SCAN+rVV10": {"on_each_member's_sign": {"agree": 2, "disagree": 0}, "on_each_pair's_order": {"agree": 1, "disagree": 0}, "mean_difference": 0.295, "mean_absolute_difference_as_percent_of_the_mean_size": 10.1, "mean_absolute_difference_in_changes_between_members_as_percent_of_their_mean_size": 18.3}, "ωB97M-V against r²SCAN+rVV10": {"on_each_member's_sign": {"agree": 2, "disagree": 0}, "on_each_pair's_order": {"agree": 1, "disagree": 0}, "mean_difference": -0.015, "mean_absolute_difference_as_percent_of_the_mean_size": 0.5, "mean_absolute_difference_in_changes_between_members_as_percent_of_their_mean_size": 1.2}, "RPBE against r²SCAN+rVV10": {"on_each_member's_sign": {"agree": 2, "disagree": 0}, "on_each_pair's_order": {"agree": 1, "disagree": 0}, "mean_difference": 0.65, "mean_absolute_difference_as_percent_of_the_mean_size": 22.3, "mean_absolute_difference_in_changes_between_members_as_percent_of_their_mean_size": 65.9}}}, {"quantity": "the energy of the whole removal from the bulk crystal, in eV", "methods_and_checks": ["A model of a step in thermal atomic layer etching. Materials and reagents are varied systematically, so this pair needn't be a known or workable etch. Each value is the energy of its equation's right side less the left, so a large positive one is a very unfavourable step. What isn't in square brackets is a gas. Each gas is the one written molecule, though some would condense or form dimers, as those of Al and Ga do strongly. Plane-wave PAW DFT, with no zero-point terms. Learned potentials proposed the structures, r²SCAN+rVV10 converged them, and any other method is a single point on those. RPBE has no dispersion term, so can put a state that dispersion binds, as it does a large adsorbed molecule, far too high. This sort of step hasn't been checked against measurements on surfaces. With two or more ligands on the atom, one search alone can miss a far lower form. "], "members": [{"member": "1", "note": "[In's share of the crystal] + 3 HCl + THF → InCl₃(THF) + 1.5 H₂O.", "r²SCAN+rVV10": -1.26, "HSE06-D3(BJ)": -1.4, "rev-vdW-DF2": -1.36, "RPBE": -1.81, "ωB97M-V": -1.34}, {"member": "2", "note": "[In's share of the crystal] + 3 HCl + 2 THF → InCl₃(THF)₂ + 1.5 H₂O. Its own record lists a doubt.", "r²SCAN+rVV10": -2.08, "HSE06-D3(BJ)": -2.11, "rev-vdW-DF2": -2.03, "RPBE": -2.09, "ωB97M-V": -2.15}], "agreement": {"margin": 0.03, "all methods but RPBE": {"on_each_member's_sign": {"agree": 2, "disagree": 0}, "on_each_pair's_order": {"agree": 1, "disagree": 0}}, "all methods": {"on_each_member's_sign": {"agree": 2, "disagree": 0}, "on_each_pair's_order": {"agree": 1, "disagree": 0}}, "HSE06-D3(BJ) against r²SCAN+rVV10": {"on_each_member's_sign": {"agree": 2, "disagree": 0}, "on_each_pair's_order": {"agree": 1, "disagree": 0}, "mean_difference": -0.085, "mean_absolute_difference_as_percent_of_the_mean_size": 5.1, "mean_absolute_difference_in_changes_between_members_as_percent_of_their_mean_size": 13.4}, "rev-vdW-DF2 against r²SCAN+rVV10": {"on_each_member's_sign": {"agree": 2, "disagree": 0}, "on_each_pair's_order": {"agree": 1, "disagree": 0}, "mean_difference": -0.025, "mean_absolute_difference_as_percent_of_the_mean_size": 4.5, "mean_absolute_difference_in_changes_between_members_as_percent_of_their_mean_size": 18.3}, "ωB97M-V against r²SCAN+rVV10": {"on_each_member's_sign": {"agree": 2, "disagree": 0}, "on_each_pair's_order": {"agree": 1, "disagree": 0}, "mean_difference": -0.075, "mean_absolute_difference_as_percent_of_the_mean_size": 4.5, "mean_absolute_difference_in_changes_between_members_as_percent_of_their_mean_size": 1.2}, "RPBE against r²SCAN+rVV10": {"on_each_member's_sign": {"agree": 2, "disagree": 0}, "on_each_pair's_order": {"agree": 1, "disagree": 0}, "mean_difference": -0.28, "mean_absolute_difference_as_percent_of_the_mean_size": 16.8, "mean_absolute_difference_in_changes_between_members_as_percent_of_their_mean_size": 65.9}}}]}